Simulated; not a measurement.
{"material": "Pnma SrSnO₃(010) on P4/nmm PbClF(001)", "family": "junctions of semiconductors and insulators", "design": {"substrate": "PbClF", "film": "SrSnO3", "fit": 1}, "method": "One abrupt interface between two stoichiometric slabs in vacuum, at 0 K, with the film strained to the substrate. Indices are on the axes of each space group's standard setting. Each crystal was relaxed beforehand in r²SCAN+rVV10 in VASP. The learned potential PET-MAD ranked its faces and endings, and with D3 chose the arrangement, and but for magnetic metals and some other magnets set the film's thinning and inner displacements and each slab's far face, which DFT holds as they are. r²SCAN+rVV10 in our DFT code (PAW, 480 eV, dipole correction) relaxed up to 6 Å on each side of the interface, and the same atoms of each slab alone, for up to three pairs of endings. The values are those of the pair with the highest work of separation less the cost of its two cuts, which is the potential's less what the bare slabs gain in DFT. Band edges are those of the unstrained bulk crystals in HSE06, plus any spin–orbit shift, lined up by the atoms' potentials in each slab's middle, and followed to the interface along any field there. The spin–orbit shifts of PbClF are HSE06's own, on that build. They're how far the whole zone's edges move, against the mean potential, when the coupling is turned on. The spin–orbit shifts of SrSnO₃ are from r²SCAN in VASP.", "check_against_measurements": {"summary": "The valence offsets were compared with published measurements on 103 pairs, whatever face was measured, and the conduction offsets on 40, many of them derived from measured gaps. They were 0.91 and 0.93 eV off (root mean square). Half of the valence offsets were within 0.38 eV, but 19 missed by over 1 eV, and the worst by 3.9 eV. Sorted afterwards, those with a face that is said to be made neutral by a partly filled plane, or with a warning of a field, did no better than predicting no change, and those with a gap of over 6 eV were about 1.2 eV off. The work and the dipole are unchecked. About a fifth of the library was added after this comparison: most of its magnets, ordered alloys and semimetals, every crystal of over 24 atoms, and those with Pr, Nd or a noble gas.", "properties": {"valence offset": {"bar": "missed, with a mean error in a change of 0.92 eV, against a bar of 0.35 and 1.76 for predicting no change", "least_change_taken_as_resolved": "0.95 eV"}, "conduction offset": {"bar": "missed, with a mean error in a change of 0.70 eV, against a bar of 0.35 and 1.42 for predicting no change", "least_change_taken_as_resolved": "0.95 eV"}}}, "warnings": ["Nothing tests how far the two crystals would react in time, or whether this interface could be grown. Other faces, endings or oxygen contents can give very different values."], "caution": "Some of these results are doubtful; see the notes after them.", "substrate": {"formula": "PbClF", "space_group": "P4/nmm", "lattice_lengths_A": [4.088, 4.088, 7.194], "face": "(001)", "cells_in_the_ending": 1, "outer_planes_before_relaxing": "Cl, Pb at 1.0 Å, F₂ at 2.5 Å", "on_the_relaxed_bare_face": "each element's outermost atom lies at a depth of 0.0 Å for Cl, 1.1 Å for Pb and 2.6 Å for F", "hse06_gap_eV": 4.19, "r2scan_rvv10_gap_without_spin_orbit_coupling_eV": 3.88, "spin_orbit_coupling_included": true, "bare_ionisation_energy_eV": 8.15, "bare_electron_affinity_eV": 3.96}, "film": {"formula": "SrSnO3", "space_group": "Pnma", "lattice_lengths_A": [5.719, 8.081, 5.718], "face": "(010)", "cells_in_the_ending": 1, "outer_planes_before_relaxing": "Sn₂O₂, O₂ at 0.6 Å, Sr₂O₂ at 2.3 Å", "on_the_relaxed_bare_face": "each element's outermost atom lies at a depth of 0.0 Å for O, 0.2 Å for Sn and 2.1 Å for Sr", "note": "The lattice lengths are the unstrained crystal's, and the bare levels the strained film's.", "hse06_gap_eV": 3.57, "r2scan_rvv10_gap_without_spin_orbit_coupling_eV": 2.65, "spin_orbit_coupling_included": true, "bare_ionisation_energy_eV": 7.14, "bare_electron_affinity_eV": 3.57}, "fit": "1 cell of SrSnO₃(010) on 2 of PbClF(001), with [100] along [110], in 33.4 Å² and 86 atoms; the film is strained by +1.1% and +1.1% in the plane and −0.6% along its normal", "values": {"valence_offset_eV": -1.09, "conduction_offset_eV": -1.7, "work_of_separation_J_per_m2": 0.82, "shortest_distance_across_A": 2.49, "interface_dipole_eV": -2.09, "alignment": "staggered (type II), with the lower conduction edge in SrSnO₃ and the higher valence edge in PbClF"}, "standard_errors": {}, "definitions": {"valence_offset_eV": "The film's valence edge less the substrate's.", "conduction_offset_eV": "The film's conduction edge less the substrate's.", "work_of_separation_J_per_m2": "The energy to part the interface into two relaxed slabs, with the film still strained.", "shortest_distance_across_A": "The shortest distance between an atom of the substrate and one of the film.", "interface_dipole_eV": "How far joining raises the film's levels against the substrate's, from where a common vacuum level puts them."}, "search": ["the learned potential PET-MAD, with D3's dispersion, relaxed 32 placings of 2 pairs of endings, and has a work of separation of 0.85 J/m² for this one", "PbClF ends, before relaxing and in one cell of its face, in Cl, Pb at 1.0 Å, F₂ at 2.5 Å", "SrSnO₃ ends, before relaxing and in one cell of its face, in Sn₂O₂, O₂ at 0.6 Å, Sr₂O₂ at 2.3 Å"], "other_endings": ["in the same DFT with SrSnO₃ ending in Sr₂O₂, Sn₂O₂ at 1.9 Å, O₂ at 2.3 Å, which ranks 0.24 J/m² behind: valence offset +1.45 eV, conduction offset +0.84 eV, dipole −1.25 eV and work of separation 0.58 J/m², with a bare ionisation energy of 5.44 eV for SrSnO₃ and Sr–Cl nearest across (its joined cell's furthest atom, of Sr, moved 0.28 Å)"], "bonding": "shortest distance across 2.49 Å (O–Pb, the film's atom first); contacts within 1.17 times their covalent radii and 0.7 Å of both atoms' shortest: Sn–Cl 6.0 per nm² at 2.49–2.52 Å", "structure": {"cell_A": [[4.088, 4.088, 0.0], [-4.088, 4.088, 0.0], [0.0, 0.0, 53.76]], "symbols": "Cl Pb F F Pb Cl Cl Pb F F Pb Cl Cl Pb F F Pb Cl Cl Pb F F Pb Cl Cl Pb F F Pb Cl Cl Pb F F Pb Cl Sr Sr O O O O Sn Sn O O Sr Sr O O O O Sn Sn O O Sr Sr O O O O Sn Sn O O Sr Sr O O O O Sn Sn O O Sr Sr O O O O Sn Sn O O", "substrate_atoms": 36, "positions_from_the_learned_potential_A": [[-2.04, 4.09, 6.83], [-0.01, 2.04, 7.92], [0.0, 0.01, 9.42], [2.05, 2.05, 9.41], [-2.04, 4.09, 10.9], [0.0, 2.04, 11.97], [-2.04, 4.09, 14.11], [0.0, 2.04, 15.15], [0.0, 0.0, 16.63], [2.04, 2.04, 16.63], [-2.04, 4.09, 18.11], [0.0, 2.04, 19.16], [-2.04, 4.09, 21.3], [0.0, 2.03, 22.42], [4.03, 4.12, 23.92], [2.02, 2.09, 23.95], [-2.46, 4.67, 26.75], [-0.45, 2.47, 26.39], [2.05, 4.09, 6.83], [-0.01, 6.12, 7.92], [0.0, 4.09, 9.42], [-2.04, 2.05, 9.41], [2.04, 4.09, 10.9], [0.0, 6.13, 11.97], [2.04, 4.09, 14.11], [0.0, 6.13, 15.15], [0.0, 4.09, 16.63], [2.04, 6.13, 16.63], [2.04, 4.09, 18.11], [0.0, 6.13, 19.16], [2.04, 4.09, 21.3], [-0.02, 6.13, 22.44], [0.09, 4.1, 23.81], [2.03, 6.04, 23.8], [2.02, 4.12, 25.09], [0.12, 6.15, 26.4], [-2.45, 4.28, 46.73], [1.79, 4.14, 46.73], [-0.34, 6.71, 46.92], [0.11, 2.16, 46.93], [-0.51, 4.36, 45.17], [1.85, 6.08, 45.16], [-0.19, 6.39, 44.93], [-0.2, 2.32, 44.93], [0.12, 0.27, 44.63], [1.85, 2.63, 44.64], [-2.13, 4.49, 42.89], [1.99, 4.46, 42.88], [0.03, 6.06, 42.92], [-0.53, 2.54, 42.92], [1.86, 2.57, 41.19], [0.06, 0.27, 41.2], [-0.19, 2.32, 40.91], [-0.19, 6.41, 40.91], [1.86, 6.16, 40.63], [-0.43, 4.36, 40.62], [-2.32, 4.24, 38.9], [1.73, 4.28, 38.9], [-0.4, 6.75, 38.9], [0.15, 2.08, 38.9], [-0.43, 4.36, 37.19], [1.86, 6.15, 37.17], [-0.19, 6.41, 36.89], [-0.19, 2.32, 36.89], [0.07, 0.27, 36.6], [1.86, 2.57, 36.61], [-2.14, 4.49, 34.89], [1.98, 4.45, 34.89], [0.03, 6.06, 34.88], [-0.52, 2.55, 34.88], [1.86, 2.56, 33.16], [0.06, 0.28, 33.15], [-0.18, 2.32, 32.9], [-0.18, 6.41, 32.89], [1.86, 6.19, 32.57], [-0.4, 4.37, 32.57], [-2.29, 4.24, 30.87], [1.73, 4.29, 30.91], [-0.46, 6.74, 30.86], [0.19, 2.07, 30.89], [-0.31, 4.32, 29.17], [1.87, 6.26, 29.25], [-0.17, 6.37, 28.9], [-0.2, 2.29, 28.93], [0.09, 0.24, 28.57], [1.87, 2.29, 28.48]], "relaxed_positions_A": [[-2.04, 4.09, 6.83], [-0.01, 2.04, 7.92], [0.0, 0.01, 9.42], [2.05, 2.05, 9.41], [-2.04, 4.09, 10.9], [0.0, 2.04, 11.97], [-2.04, 4.09, 14.11], [0.0, 2.04, 15.15], [0.0, 0.0, 16.63], [2.04, 2.04, 16.63], [-2.04, 4.09, 18.11], [0.0, 2.04, 19.16], [-2.04, 4.09, 21.3], [0.01, 2.04, 22.35], [4.05, 4.14, 23.93], [1.99, 2.07, 23.97], [-2.54, 4.71, 26.43], [-0.51, 2.55, 26.28], [2.05, 4.09, 6.83], [-0.01, 6.12, 7.92], [0.0, 4.09, 9.42], [-2.04, 2.05, 9.41], [2.04, 4.09, 10.9], [0.0, 6.13, 11.97], [2.04, 4.09, 14.11], [0.0, 6.13, 15.15], [0.0, 4.09, 16.63], [2.04, 6.13, 16.63], [2.04, 4.09, 18.11], [0.0, 6.13, 19.16], [2.04, 4.09, 21.3], [0.01, 6.13, 22.36], [0.1, 4.11, 23.76], [2.04, 6.05, 23.75], [2.01, 4.14, 25.03], [0.1, 6.12, 26.27], [-2.46, 4.28, 46.56], [1.77, 4.14, 46.56], [-0.36, 6.71, 46.75], [0.1, 2.15, 46.76], [-0.52, 4.35, 45.0], [1.84, 6.07, 44.99], [-0.2, 6.38, 44.76], [-0.22, 2.31, 44.76], [0.11, 0.26, 44.46], [1.84, 2.62, 44.47], [-2.14, 4.49, 42.72], [1.98, 4.46, 42.72], [0.01, 6.05, 42.75], [-0.54, 2.54, 42.75], [1.85, 2.57, 41.02], [0.05, 0.27, 41.03], [-0.2, 2.31, 40.74], [-0.2, 6.4, 40.74], [1.85, 6.15, 40.46], [-0.44, 4.36, 40.45], [-2.33, 4.23, 38.73], [1.72, 4.27, 38.74], [-0.41, 6.75, 38.73], [0.14, 2.08, 38.73], [-0.44, 4.36, 37.02], [1.85, 6.15, 37.01], [-0.2, 6.4, 36.73], [-0.2, 2.32, 36.73], [0.06, 0.27, 36.43], [1.85, 2.57, 36.44], [-2.15, 4.49, 34.72], [1.97, 4.44, 34.72], [0.02, 6.06, 34.72], [-0.53, 2.55, 34.72], [1.85, 2.54, 33.02], [0.03, 0.27, 33.01], [-0.19, 2.32, 32.72], [-0.2, 6.41, 32.71], [1.85, 6.18, 32.43], [-0.41, 4.36, 32.42], [-2.29, 4.25, 30.67], [1.73, 4.3, 30.72], [-0.47, 6.74, 30.7], [0.18, 2.06, 30.73], [-0.28, 4.32, 29.07], [1.86, 6.27, 29.11], [-0.19, 6.36, 28.73], [-0.21, 2.28, 28.76], [0.06, 0.23, 28.39], [1.86, 2.26, 28.32]], "largest_force_eV_per_A": 0.06}, "notes_on_the_results": {"warnings": ["The joined cell has rearranged, moving an atom of Pb in PbClF by 1.4 Å, and another search could end elsewhere.", "The comparison with measurements had no search of the whole zone, and took every spin–orbit shift from r²SCAN, so it doesn't test how the edges of PbClF are found here."]}, "run_times": ["structure search with the learned potential PET-MAD and D3 (86 atoms): 245 s on 16 vCPUs (AMD EPYC).", "r²SCAN+rVV10 potentials and edges of a bulk crystal in our DFT code, 2 runs (6 to 20 atoms): 6 to 15 s each on 16 vCPUs (AMD EPYC).", "HSE06 band edges of a bulk crystal in our DFT code (6 atoms): 7 s on 16 vCPUs (AMD EPYC).", "HSE06 band edges of a bulk crystal in our DFT code (20 atoms): 12 s on 60 vCPUs (AMD EPYC).", "r²SCAN+rVV10 relaxation of a slab in our DFT code, 5 runs (36 to 86 atoms): 35 to 615 s each on 16 vCPUs (AMD EPYC).", "r²SCAN+rVV10 single point of a slab in our DFT code, 5 runs (36 to 86 atoms): 14 to 77 s each on 16 vCPUs (AMD EPYC, Intel Xeon).", "HSE06 band edges of PbClF, at listed points and over the zone, in our DFT code (6 atoms): 9 s on 16 vCPUs (AMD EPYC).", "HSE06 band edges of PbClF over the zone, without and with spin–orbit coupling, each started from r²SCAN, in our DFT code (6 atoms): 44 s on 16 vCPUs (Intel Xeon).", "HSE06 band edges of SrSnO₃, at listed points and over the zone, in our DFT code (20 atoms): 17 s on 16 vCPUs (AMD EPYC)."]}